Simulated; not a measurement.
{"formula": "In4P6N12S", "space_group": "Cm", "property": "effective masses", "method": {"name": "r²SCAN without spin–orbit coupling or phonons, as the bare bands' conductivity masses, averaged over each edge's carriers at 300 K", "program": "The DFT code and BoltzTraP2 26.3.1", "known_error": "In our tests against HSE06 with spin–orbit coupling, r²SCAN's mean masses were 8% off for the electrons of 12 semiconductors and 13% off for the holes of nine, which were mostly too light."}, "notes": ["A carrier's mass is the harmonic mean over directions.", "The distance to the next band is the least at one k-point, among the states within 0.1 eV of the edge.", "Coordinates of k are in the reciprocal axes of the conventional cell."], "structure": {"cell": {"a": 8.761, "b": 11.807, "c": 7.432, "beta": 126.12}, "sites": [["In", "2a", 0, 0, 0], ["In", "2a", 0.2302, 0, 0.534], ["In", "4b", 0.2799, 0.3238, 0.2581], ["P", "4b", 0.0848, 0.3749, 0.4992], ["P", "4b", 0.3357, 0.1283, -0.0034], ["P", "4b", 0.4539, 0.2558, 0.7496], ["N", "2a", 0.2679, 0, 0.9666], ["N", "2a", 0.5191, 0, 0.5138], ["N", "4b", 0.0229, 0.337, 0.249], ["N", "4b", 0.1683, 0.211, 0.9675], ["N", "4b", 0.3134, 0.3643, 0.6621], ["N", "4b", 0.379, 0.1533, 0.8181], ["N", "4b", 0.4609, 0.2173, 0.5388], ["S", "2a", 0.7154, 0, 0.0677]], "relaxed_in": "r²SCAN", "starting_structure": "a guess, made by putting other elements into another crystal's structure, and relaxing or resizing it with learned potentials"}, "values": {"electron_mass_mₑ": 1.4, "electron_masses_by_direction_mₑ": {"along c": 0.97, "along b": 1.6, "normal to the bc plane": 2.4}, "electron_density_of_states_mass_mₑ": 1.4, "effective_density_of_conduction_states_at_300_K_per_cm3": 4.1e+19, "conduction_bottom_at": "Γ", "distance_to_the_next_conduction_band_eV": 0.19, "hole_mass_mₑ": 1.9, "hole_masses_by_direction_mₑ": {"at 18° from a": 1.1, "at 18° from the normal to the ab plane": 2.1, "along b": 4.4}, "hole_density_of_states_mass_mₑ": 2.9, "effective_density_of_valence_states_at_300_K_per_cm3": 1.2e+20, "valence_top_at": "near k = (0.44, 0.98, −0.18)", "distance_to_the_next_valence_band_eV": 1.37}, "ground_state": {"method": "r²SCAN", "program": "dft", "energy_above_hull_meV_per_atom": 79, "magnetic_order": "none"}, "notes_on_the_results": {"notes": ["The remaining notes are on the crystal's structure and ground state.", "At its size, the gap in r²SCAN is typically 20 to 40% too narrow, by our tests, and can be under half the real one."]}, "run_times": {"this_property": ["r²SCAN single point with band energies, 5 runs (23 atoms, 3×3×3 k-mesh): from 11 s (bands at 56 k-points) to 45 s (bands at 320 k-points) on 16 vCPUs (AMD EPYC), summing to 2.8 min.", "r²SCAN single point with band energies (23 atoms, 3×3×3 k-mesh, bands at 1 k-point): 14 s on 4 vCPUs (AMD EPYC).", "BoltzTraP2, band interpolation and Boltzmann transport (23 atoms, 3 bands, 562 irreducible k-points): 4 s on 4 vCPUs (AMD EPYC).", "Together these used 46 vCPU-minutes."]}}